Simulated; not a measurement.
{"formula": "Ta9Nb2", "space_group": "C2/m", "property": "orbital make-up of the electronic states", "method": {"name": "r²SCAN, with Löwdin's projections of the states", "program": "our DFT code", "known_error": "In our tests on 61 crystals, our DFT code and VASP agreed within 0.05 eV on a centre and 1 point on a share nine times in ten, but another choice of orbitals often changes a share by 10 to 60% of itself, and typically moves a centre by 0.1 eV, or by 0.3 for an early metal's d and 0.7 for a metal's p."}, "notes": ["Our DFT code projects the states on free atoms' orbitals, made orthogonal by Löwdin's method, and our own script averages over energy, so counts and shares are approximate.", "A shell's centre is the mean energy of the middle 80% of its filled states, over all its element's atoms, and its marks are the means around their 10% and 90% points. Its count includes its share of the bonds, so a formally empty shell has one too.", "Energies are from the Fermi level, and states are counted down to −17 eV. A shell may have gaps between its marks, so its centre is a mean and needn't be a level. Weight in a distant band can pull a mark far out, and the centre too.", "Densities of states are of both spins, and are converged to about 5%, except beside narrow peaks and in dips. Those at the Fermi level are averaged over about 0.1 eV, so beside a steep edge they take in its tail.", "The rest of the states lies in shells that aren't named, such as most elements' outer s, or in no orbital, as between the atoms. Most metals' empty p shells aren't projected on, so their neighbours' counts and shares take in part of that weight.", "These states are calculated without spin–orbit coupling, which would split Ta 5d."], "structure": {"cell": {"a": 15.508, "b": 4.674, "c": 5.477, "beta": 90.05}, "sites": [["Ta", "2a", 0, 0, 0], ["Ta", "4i", 0.0914, 0, 0.4562], ["Ta", "4i", 0.1825, 0, 0.911], ["Ta", "4i", 0.2745, 0, 0.3683], ["Ta", "4i", 0.4556, 0, 0.2695], ["Nb", "4i", 0.3636, 0, 0.8187]], "relaxed_in": "r²SCAN", "starting_structure": "a guess, made by putting other elements into another crystal's structure, and relaxing or resizing it with learned potentials"}, "values": {"filled_shells": {"Ta 5d": {"electrons_per_atom": 4.0, "centre_eV": -1.69, "lower_mark_eV": -3.7, "upper_mark_eV": -0.3}, "Nb 4d": {"electrons_per_atom": 4.4, "centre_eV": -1.7, "lower_mark_eV": -3.8, "upper_mark_eV": -0.3}}, "states_at_the_fermi_level_per_eV_per_atom": 1.26, "mean_states_per_eV_per_atom_in_ranges_from_the_fermi_level": {"−1.5 to 0 eV": 1.56, "−0.3 to 0 eV": 1.58, "0 to 0.3 eV": 1.07, "0 to 1.5 eV": 0.61}, "shares_at_the_fermi_level_percent": {"Ta 5d": 69, "Nb 4d": 15, "the rest": 15}, "states_at_the_fermi_level_per_eV_per_atom_of_its_element": {"Ta 5d": 1.06, "Nb 4d": 1.05}}, "ground_state": {"method": "r²SCAN", "program": "our DFT code", "energy_above_hull_meV_per_atom": 9, "magnetic_order": "none"}, "notes_on_the_results": {"notes": ["Within 1.5 eV of the Fermi level the density of states, per eV and atom and averaged over about 0.1 eV, is highest (2.18) at −1.45 eV. It stays above half of that from −1.68 to +0.13 eV, which reaches beyond those 1.5 eV. Within 1.5 eV of the Fermi level it is lowest (0.29) at the upper end of that range."]}, "run_times": {"this_property": ["Our DFT code, r²SCAN single point with density of states (11 atoms, 448 k-points, 2,700-point k-mesh for the density of states): 69 s on 16 vCPUs (AMD EPYC)."]}}